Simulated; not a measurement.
{"formula": "LaAgSn", "space_group": "P6_3/mmc", "property": "Bader charges", "method": {"name": "r²SCAN, with Bader's analysis of the density", "program": "our DFT code", "known_error": "In our tests on over 100 crystals, our DFT code's and VASP's mean charges of an element differed by 0.01 e in the median, and by about 0.3 e at most, in perchlorates, where our DFT code's match a calculation with all the electrons."}, "notes": ["A Bader charge is not an oxidation state: in a salt it's usually smaller, and in an alloy it also counts how the atoms share the space.", "Our own script averages the atoms' charges, and gives any maximum of the density on a bond between two like atoms of a non-metal or metalloid to those atoms.", "Electrons between the atoms, as in an electride, count as an atom's unless the density has a maximum there.", "The values leave out spin–orbit coupling."], "caution": "The crystal's structure or ground state is in some doubt; see the notes after the results.", "structure": {"cell": {"a": 4.78, "c": 8.254}, "sites": [["La", "2a", 0, 0, 0], ["Ag", "2c", "1/3", "2/3", 0.25], ["Sn", "2d", "1/3", "2/3", 0.75]], "relaxed_in": "r²SCAN", "starting_structure": "a guess, made by putting other elements into another crystal's structure, and relaxing or resizing it with learned potentials"}, "values": {"mean_charges_e": {"La": 1.54, "Ag": -0.63, "Sn": -0.91}, "mean_basin_volumes_Å3": {"La": 24.3, "Ag": 24.9, "Sn": 32.5}}, "ground_state": {"method": "r²SCAN", "program": "our DFT code", "energy_above_hull_meV_per_atom": 14, "magnetic_order": "none"}, "notes_on_the_results": {"notes": ["The remaining notes are on the crystal's structure and ground state.", "The crystal lies 14 meV per atom above another structure of this formula, one built by analogy with a form of PrAgSn, in space group P6_3mc."]}, "run_times": {"this_property": ["Our DFT code, r²SCAN single point with Bader charges (6 atoms, 726 k-points): 19 s on 4 vCPUs (Intel Xeon)."]}}